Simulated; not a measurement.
{"formula": "TaPt6Ag", "space_group": "P4/mmm", "property": "Bader charges", "method": {"name": "r²SCAN, with Bader's analysis of the density", "program": "our DFT code", "known_error": "In our tests on over 100 crystals, our DFT code's and VASP's mean charges of an element differed by 0.01 e in the median, and by about 0.3 e at most, in perchlorates, where our DFT code's match a calculation with all the electrons."}, "notes": ["Sites are numbered by element in the order of the structure's list, and are given only where an element's atoms differ by 0.05 e or more.", "A Bader charge is not an oxidation state: in a salt it's usually smaller, and in an alloy it also counts how the atoms share the space.", "Our own script averages the atoms' charges, and gives any maximum of the density on a bond between two like atoms of a non-metal or metalloid to those atoms.", "Electrons between the atoms, as in an electride, count as an atom's unless the density has a maximum there.", "The values leave out spin–orbit coupling."], "structure": {"cell": {"a": 3.984, "c": 7.865}, "sites": [["Ta", "1a", 0, 0, 0], ["Pt", "1c", 0.5, 0.5, 0], ["Pt", "1d", 0.5, 0.5, 0.5], ["Pt", "4i", 0, 0.5, 0.2409], ["Ag", "1b", 0, 0, 0.5]], "relaxed_in": "r²SCAN", "starting_structure": "a guess, made by putting other elements into another crystal's structure, and relaxing or resizing it with learned potentials"}, "values": {"mean_charges_e": {"Ta": 1.91, "Pt": -0.36, "Ag": 0.27}, "charges_of_unlike_sites_e": {"Pt1": -0.47, "Pt2": -0.19, "Pt3": -0.38}, "mean_basin_volumes_Å3": {"Ta": 11.4, "Pt": 16.6, "Ag": 13.9}}, "ground_state": {"method": "r²SCAN", "program": "our DFT code", "energy_above_hull_meV_per_atom": 0, "magnetic_order": "none"}, "run_times": {"this_property": ["Our DFT code, r²SCAN single point with Bader charges (8 atoms, 810 k-points): 18 s on 4 vCPUs (AMD EPYC)."]}}